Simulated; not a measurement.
{"property": "nucleation of a metal on a surface: a small cluster, flat against heaped", "metal": "Al", "atoms": 5, "substrate": "bare TaC(100)", "series": ["Al clusters on bare TaC(100), by the number of atoms", "Clusters of 5 atoms on bare TaC(100), by the metal", "Clusters of 5 Al atoms, by the substrate"], "slab": "The slab was cut from the bulk crystal, with 4 atomic layers. The lowest 2 are held at the bulk's places. Its cell has 104 atoms. ", "method": "Plane-wave PAW DFT, with a dipole correction, a 3×3 k-mesh and 0.15 eV of Gaussian smearing, from which the energies are extrapolated to none. r²SCAN+rVV10 (cutoff 450 eV) chose the structures. RPBE (420 eV) and PBEsol (420 eV) relaxed those again wherever they give a value, with no wider search. All are on r²SCAN+rVV10's lattice. In the DFT code each final energy had a search for lower electronic states with collinear spins, which doesn't try every magnetic order. There is no spin–orbit, zero-point or thermal term, and no vibrations were calculated. The free atom is in each method's lowest state, which needn't be the real atom's.", "search": "The learned potentials PET-MAD-S v1.6.0 and PET-OMat-S v1.0.0 (with D3) and a third one relaxed 470 random, grown and altered starts, and any that split or came within 4.3 Å of its periodic image was dropped. r²SCAN+rVV10 at 450 eV on a 2×2 k-mesh shifted off Γ began to relax 20 of their low structures, and went on with 6, of which 2 had the full settings. A potential also chose some of the relaxations' steps, but every structure here ends on DFT's own forces (at most 0.06 eV/Å, or 0.08 in the other relaxed methods).", "definitions": "A cluster is heaped if an atom sits on top of others, or stands over 1.2 Å above one and clearly further from the slab, so an upright one counts. Any other is called flat, and can be tilted, puckered or even three-dimensional. Either may be a saddle. One under which a bond of the slab has parted counts apart, as reacted. Reactions, alloying and defects weren't searched for. But for their difference, the energies are of the lower of flat and heaped, and a positive binding is a gain.", "known_errors": "This method missed our own marks against measurements. In r²SCAN+rVV10, dimers' binding on metals had a median error of 47% (0.09 eV; always guessing the measured median gives 34%), too strong in 6 of 14, with the right sign in 10 of 11 changes over 0.1 eV. Lone atoms' binding, nearly all on metals, had a median error of 26% (0.53 eV; always guessing the measured median gives 15%), too strong in 21 of 26, with the right sign in 48 of 62 changes over 0.1 eV. Whether the flat cluster of six is the lower gave the observed wetting in 50 of 59 pairs, and wrongly said 'wets' in 9 and 'does not wet' in 0, while guessing that metals alone are wetted gets 50. No nitride, silica or passivated face was among these. A search of twice the effort from another seed, on 25 random pairs of this sort, ended over 0.1 eV lower for 8 of 129 structures and as much higher for 1 (by at most 1.2 eV, or 11% of that one's binding against free atoms). It found 6 forms that the first hadn't, and missed 3. With a denser mesh (and a metal one layer thicker) or a wider sheet, the binding per atom of 12 clusters of four against free atoms moved by at most 0.09 eV (2%). Heaped less flat moved by at most 0.11 eV (10% of its mean size), but for one case whose new search missed the lowest heap, by 2.0 eV.", "doubts": ["Some of these results are doubtful; see the notes after them."], "energies_eV": {"heaped less flat, for the whole cluster (positive if flat is lower)": {"r²SCAN+rVV10": 0.03, "RPBE": -0.13, "PBEsol": 0.03}, "binding per atom, against lone adatoms": {"r²SCAN+rVV10": 0.29, "RPBE": 0.33, "PBEsol": 0.32}, "binding of the last atom, against a lone adatom": {"r²SCAN+rVV10": 0.16, "RPBE": 0.32, "PBEsol": 0.22}, "energy per atom over the bulk metal": {"r²SCAN+rVV10": 0.1, "RPBE": 0.17, "PBEsol": 0.11}, "binding per atom, against free atoms": {"r²SCAN+rVV10": 3.64, "RPBE": 2.99, "PBEsol": 3.7}, "binding against two clusters, of 3 and 2 atoms": {"r²SCAN+rVV10": 0.12, "RPBE": 0.3, "PBEsol": 0.23}}, "agreement_on_the_sign": {"heaped less flat, for the whole cluster (positive if flat is lower)": "too close to tell, as a value is within 0.05 eV of zero", "binding per atom, against lone adatoms": "all 3 methods agree"}, "structures_in_r²SCAN+rVV10": {"surface_cell_ang": [[11.35, 0.0], [0.0, 11.35]], "flat": {"shape": "planar", "raised_atoms": 0, "distances_between_neighbours_ang": [2.91, 2.92, 2.98, 2.98, 3.11], "each_atom's_nearest_in_the_slab_ang": ["C 2.02", "C 2.03", "C 2.04", "C 2.02", "C 2.03"], "heights_over_the_clean_slab's_highest_atom_but_H_ang": [1.92, 1.95, 1.94, 1.92, 1.93], "largest_move_of_a_slab_atom_but_H_ang": 0.1, "bader_charge_e": 2.95, "atoms'_Hirshfeld_moments_muB": [0.0, 0.0, 0.0, 0.0, 0.0], "moment_of_the_cell_muB": 0.0, "work_function_eV": 4.42, "binding_within_the_cluster_lifted_off_and_frozen_eV": 7.05, "binding_of_that_frozen_cluster_to_the_slab_eV": 11.16, "distance_to_its_periodic_image_ang": 6.4, "atoms_from_its_middle_ang": ["Al -0.06 -1.33 -0.01", "Al -2.66 0.38 0.02", "Al 1.43 1.25 0.01", "Al 2.33 -3.09 -0.01", "Al -1.04 2.79 -0.01"], "nearest_slab_atoms_ang": ["C -0.20 -1.39 -2.03", "C 2.39 -3.12 -2.03", "C -1.08 2.97 -2.03", "C -2.81 0.36 -2.01", "C 1.54 1.25 -2.03", "Ta -0.64 0.79 -2.09", "Ta 2.05 -0.92 -2.06", "Ta 0.19 -3.61 -2.05", "Ta 1.14 3.47 -2.07", "Ta 2.85 -5.31 -2.06", "Ta -2.43 -1.88 -2.06", "Ta -3.33 2.58 -2.07", "Ta 4.62 -2.69 -2.05", "Ta 3.74 1.70 -2.06", "Ta -5.02 -0.07 -2.05", "Ta -1.53 5.18 -2.06"]}, "heaped": {"shape": "three-dimensional", "raised_atoms": 1, "distances_between_neighbours_ang": [2.64, 2.64, 2.64, 2.64, 3.16, 3.16, 3.16, 3.16], "each_atom's_nearest_in_the_slab_ang": ["C 2.02", "C 2.02", "C 2.02", "C 2.02", "Ta 3.42"], "heights_over_the_clean_slab's_highest_atom_but_H_ang": [1.94, 1.94, 1.94, 1.94, 3.35], "largest_move_of_a_slab_atom_but_H_ang": 0.1, "bader_charge_e": 2.51, "atoms'_Hirshfeld_moments_muB": [0.0, 0.0, 0.0, 0.0, 0.0], "moment_of_the_cell_muB": 0.0, "work_function_eV": 4.46, "binding_within_the_cluster_lifted_off_and_frozen_eV": 8.54, "binding_of_that_frozen_cluster_to_the_slab_eV": 9.63, "distance_to_its_periodic_image_ang": 7.0, "atoms_from_its_middle_ang": ["Al 0.44 -2.19 -0.28", "Al 2.19 0.44 -0.28", "Al -0.44 2.19 -0.28", "Al -2.19 -0.44 -0.28", "Al 0.00 0.00 1.12"], "nearest_slab_atoms_ang": ["C 0.43 -2.17 -2.30", "C 2.17 0.43 -2.30", "C -0.43 2.17 -2.30", "C -2.17 -0.43 -2.30", "Ta 0.00 0.00 -2.29", "Ta -0.89 4.39 -2.33", "Ta 4.39 0.89 -2.33", "Ta -4.39 -0.89 -2.33", "Ta 0.89 -4.39 -2.33", "Ta -1.79 -2.69 -2.35", "Ta 1.79 2.69 -2.35", "Ta 2.69 -1.79 -2.35", "Ta -2.68 1.79 -2.35"]}}, "lone_adatom": {"binding_against_the_free_atom_eV": {"r²SCAN+rVV10": 3.35, "RPBE": 2.65, "PBEsol": 3.38}, "in_r²SCAN+rVV10": {"each_atom's_nearest_in_the_slab_ang": ["C 1.99"], "heights_over_the_clean_slab's_highest_atom_but_H_ang": [1.88], "largest_move_of_a_slab_atom_but_H_ang": 0.11, "bader_charge_e": 0.61, "atoms'_Hirshfeld_moments_muB": [0.0], "moment_of_the_cell_muB": 0.0, "work_function_eV": 4.02}}, "free_atom's_unpaired_electrons": {"r²SCAN+rVV10": 1.0, "RPBE": 1.0, "PBEsol": 1.0}, "bulk_metal_cohesive_energy_eV": {"r²SCAN+rVV10": 3.74, "RPBE": 3.16, "PBEsol": 3.81}, "clean_slab_in_r²SCAN+rVV10": {"work_function_eV": 3.57}, "other_runs": "Those of the lone adatom, the clean slab and the other references are in this pair's record of two atoms, and each smaller cluster's in its own.", "notes_on_the_results": {"doubts": ["With 5 Al a learned potential gave a lower structure that came too near its periodic image, such as an endless chain, so a larger cell may hold a lower and longer shape."]}, "run_times": ["relaxations with a learned potential, and not DFT, 5 runs (109 atoms): 1 to 17 s each on one shared H100.", "search for a cluster's structures on the learned potential PET-MAD-S v1.6.0 (109 atoms): 404 s on 8 vCPUs (Intel Xeon).", "search for a cluster's structures on the learned potential PET-OMat-S v1.0.0 (109 atoms): 516 s on 8 vCPUs (AMD EPYC).", "r²SCAN+rVV10 points of a first look at a cluster, in the DFT code, 9 runs (109 atoms): 11 to 17 s each on one H100.", "r²SCAN+rVV10 points of a first look at a cluster (first steps chosen on PET-MAD-S v1.6.0, corrected to them), in the DFT code, 3 runs (109 atoms): 20 to 27 s each on one H100.", "r²SCAN+rVV10 points of a first look at a cluster (first steps chosen on PET-OMat-S v1.0.0, corrected to them), in the DFT code, 8 runs (109 atoms): 17 to 21 s each on one H100.", "r²SCAN+rVV10 points that relax a cluster (first steps chosen on PET-OMat-S v1.0.0, corrected to them), in the DFT code, 3 runs (109 atoms): 20 to 30 s each on one H100.", "r²SCAN+rVV10 points that relax a cluster (first steps chosen on PET-MAD-S v1.6.0, corrected to them), in the DFT code, 2 runs (109 atoms): 24 to 31 s each on one H100.", "r²SCAN+rVV10 points that relax a cluster, with the search for lower states (first steps chosen on PET-OMat-S v1.0.0, corrected to them), in the DFT code (109 atoms): 57 s on one H100.", "r²SCAN+rVV10 points that relax a cluster, with the search for lower states (first steps chosen on PET-MAD-S v1.6.0, corrected to them), in the DFT code (109 atoms): 57 s on one H100.", "RPBE points that relax a cluster, with the search for lower states (first steps chosen on PET-OMat-S v1.0.0, corrected to them), in the DFT code (109 atoms): 43 s on one H100.", "PBEsol points that relax a cluster, with the search for lower states (first steps chosen on PET-OMat-S v1.0.0, corrected to them), in the DFT code (109 atoms): 39 s on one H100.", "r²SCAN+rVV10 single points of a cluster lifted off its slab, with the search for lower states, in the DFT code, 2 runs (5 atoms): 11 to 21 s each on one H100.", "RPBE points that relax a cluster, with the search for lower states (first steps chosen on PET-MAD-S v1.6.0, corrected to them), in the DFT code (109 atoms): 44 s on one H100.", "PBEsol points that relax a cluster, with the search for lower states (first steps chosen on PET-MAD-S v1.6.0, corrected to them), in the DFT code (109 atoms): 50 s on one H100."]}